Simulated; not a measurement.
{"material": "P6₃/mmc MoS₂(0001) on Pnma Zr₃N₄(100)", "family": "junctions of semiconductors and insulators", "design": {"substrate": "Zr3N4", "film": "MoS2", "fit": 1}, "method": "One abrupt interface between two stoichiometric slabs in vacuum, at 0 K, with the film strained to the substrate. Indices are on the axes of each space group's standard setting. Each crystal was relaxed beforehand in r²SCAN+rVV10 in VASP. The learned potential PET-MAD ranked its faces and endings, and with D3 chose the arrangement, and but for magnetic metals and some other magnets set the film's thinning and inner displacements and each slab's far face, which DFT holds as they are. r²SCAN+rVV10 in our DFT code (PAW, 480 eV, dipole correction) relaxed up to 6 Å on each side of the interface, and the same atoms of each slab alone, for up to three pairs of endings. The values are those of the pair with the highest work of separation less the cost of its two cuts, which is the potential's less what the bare slabs gain in DFT. Band edges are those of the unstrained bulk crystals in HSE06, plus any spin–orbit shift from r²SCAN in VASP, lined up by the atoms' potentials in each slab's middle, and followed to the interface along any field there.", "check_against_measurements": {"summary": "The valence offsets were compared with published measurements on 103 pairs, whatever face was measured, and the conduction offsets on 40, many of them derived from measured gaps. They were 0.91 and 0.93 eV off (root mean square). Half of the valence offsets were within 0.38 eV, but 19 missed by over 1 eV, and the worst by 3.9 eV. Sorted afterwards, those with a face that is said to be made neutral by a partly filled plane, or with a warning of a field, did no better than predicting no change, and those with a gap of over 6 eV were about 1.2 eV off. The work and the dipole are unchecked. About a fifth of the library was added after this comparison: most of its magnets, ordered alloys and semimetals, every crystal of over 24 atoms, and those with Pr, Nd or a noble gas.", "properties": {"valence offset": {"bar": "missed, with a mean error in a change of 0.92 eV, against a bar of 0.35 and 1.76 for predicting no change", "least_change_taken_as_resolved": "0.95 eV"}, "conduction offset": {"bar": "missed, with a mean error in a change of 0.70 eV, against a bar of 0.35 and 1.42 for predicting no change", "least_change_taken_as_resolved": "0.95 eV"}}}, "warnings": ["Only those faces of Zr₃N₄ that have small cells were tried, so it may have one of lower energy.", "Nothing tests how far the two crystals would react in time, or whether this interface could be grown. Other faces, endings or oxygen contents can give very different values."], "caution": "Some of these results are doubtful; see the notes after them.", "substrate": {"formula": "Zr3N4", "space_group": "Pnma", "lattice_lengths_A": [9.764, 3.279, 10.813], "face": "(100)", "cells_in_the_ending": 1, "outer_planes_before_relaxing": "ZrN, N at 0.9 Å, ZrN at 1.3 Å, Zr at 1.6 Å (the cut goes through a plane of ZrN₂, and leaves it partly filled, with ZrN)", "on_the_relaxed_bare_face": "each element's outermost atom lies at a depth of 0.0 Å for N and 0.3 Å for Zr", "hse06_gap_eV": 1.95, "r2scan_rvv10_gap_without_spin_orbit_coupling_eV": 1.4, "spin_orbit_coupling_included": true, "bare_ionisation_energy_eV": 5.26, "bare_electron_affinity_eV": 3.3}, "film": {"formula": "MoS2", "space_group": "P6_3/mmc", "lattice_lengths_A": [3.175, 3.175, 12.402], "face": "(0001)", "cells_in_the_ending": 1, "outer_planes_before_relaxing": "S, Mo at 1.6 Å", "on_the_relaxed_bare_face": "each element's outermost atom lies at a depth of 0.0 Å for S and 1.5 Å for Mo", "note": "The lattice lengths are the unstrained crystal's, and the bare levels the strained film's.", "hse06_gap_eV": 1.45, "r2scan_rvv10_gap_without_spin_orbit_coupling_eV": 1.01, "spin_orbit_coupling_included": true, "bare_ionisation_energy_eV": 5.77, "bare_electron_affinity_eV": 4.32}, "fit": "4 cells of MoS₂(0001) on 1 of Zr₃N₄(100), with [11-20] along [010], in 35.5 Å² and 118 atoms; the film is strained by +3.3% and −1.7% in the plane and +0.2% along its normal", "values": {"valence_offset_eV": -0.33, "conduction_offset_eV": -0.84, "work_of_separation_J_per_m2": 0.46, "shortest_distance_across_A": 2.82, "interface_dipole_eV": 0.18, "alignment": "staggered (type II), with the lower conduction edge in MoS₂ and the higher valence edge in Zr₃N₄"}, "standard_errors": {}, "definitions": {"valence_offset_eV": "The film's valence edge less the substrate's.", "conduction_offset_eV": "The film's conduction edge less the substrate's.", "work_of_separation_J_per_m2": "The energy to part the interface into two relaxed slabs, with the film still strained.", "shortest_distance_across_A": "The shortest distance between an atom of the substrate and one of the film.", "interface_dipole_eV": "How far joining raises the film's levels against the substrate's, from where a common vacuum level puts them."}, "search": ["the learned potential PET-MAD, with D3's dispersion, relaxed 48 placings of 3 pairs of endings, and has a work of separation of 0.64 J/m² for this one", "Zr₃N₄ ends, before relaxing and in one cell of its face, in ZrN, N at 0.9 Å, ZrN at 1.3 Å, Zr at 1.6 Å (the cut goes through a plane of ZrN₂, and leaves it partly filled, with ZrN)", "MoS₂ ends, before relaxing and in one cell of its face, in S, Mo at 1.6 Å"], "other_endings": ["in the same DFT with Zr₃N₄ ending in ZrN, N at 1.2 Å, ZrN at 1.6 Å, Zr at 1.9 Å (the cut goes through a plane of ZrN₂, and leaves it partly filled, with ZrN), which ranks 0.05 J/m² behind: valence offset −0.21 eV, conduction offset −0.72 eV, dipole −0.22 eV and work of separation 0.38 J/m², with a bare ionisation energy of 5.78 eV for Zr₃N₄ and S–Zr nearest across (its joined cell's furthest atom, of N, moved 0.76 Å)", "in the same DFT with Zr₃N₄ ending in N, Zr at 0.7 Å, ZrN at 1.1 Å, N at 1.5 Å (the cut goes through a plane of N₂, and leaves it partly filled, with N), which ranks 0.25 J/m² behind: valence offset +0.71 eV, conduction offset +0.20 eV, dipole +1.05 eV and work of separation 0.29 J/m², with a bare ionisation energy of 5.43 eV for Zr₃N₄ and S–N nearest across (its joined cell's furthest atom, of N, moved 0.49 Å; less sure, for next to no gap in the joined cell and states deep in a bare slab's gap)"], "bonding": "shortest distance across 2.82 Å (S–Zr, the film's atom first); contacts within 1.17 times their covalent radii and 0.7 Å of both atoms' shortest: S–Zr 2.8 per nm² at 2.82 Å", "structure": {"cell_A": [[3.279, 0.0, 0.0], [0.0, 10.813, 0.0], [0.0, 0.0, 61.44]], "symbols": "N Zr N Zr N Zr N N Zr N Zr N Zr N N Zr N Zr N Zr N N Zr N Zr N Zr N N Zr N Zr N Zr N N Zr N Zr N Zr N N Zr N Zr N Zr N N Zr N Zr N Zr N N Zr N Zr N Zr N N Zr N Zr N Zr N S Mo S S Mo S S Mo S S Mo S S Mo S S Mo S S Mo S S Mo S S Mo S S Mo S S Mo S S Mo S S Mo S S Mo S S Mo S S Mo S", "substrate_atoms": 70, "positions_from_the_learned_potential_A": [[0.82, 2.45, 6.64], [2.46, 3.73, 6.9], [0.82, 5.27, 7.61], [2.45, 0.95, 7.84], [0.81, 10.53, 7.86], [2.46, 6.61, 8.49], [2.46, 3.0, 8.88], [0.82, 7.79, 9.06], [0.82, 4.03, 9.7], [2.45, 0.34, 9.93], [0.81, 9.83, 9.81], [2.46, 5.62, 10.32], [0.82, 7.1, 11.26], [2.46, 8.49, 11.3], [0.82, 3.07, 11.54], [2.46, 1.53, 11.64], [0.82, 0.2, 12.46], [2.46, 4.4, 12.82], [0.82, 5.71, 12.86], [2.46, 9.47, 13.19], [2.46, 2.44, 13.81], [0.82, 8.37, 13.91], [0.82, 1.35, 14.54], [2.46, 5.1, 14.87], [0.82, 6.42, 14.91], [2.46, 10.62, 15.26], [0.82, 9.22, 16.12], [2.46, 7.73, 16.18], [0.82, 2.32, 16.43], [2.46, 3.81, 16.49], [0.82, 5.21, 17.35], [2.46, 1.01, 17.7], [0.82, 10.51, 17.74], [2.46, 6.75, 18.07], [2.46, 2.96, 18.7], [0.82, 7.85, 18.8], [0.82, 4.06, 19.42], [2.46, 0.3, 19.75], [0.82, 9.8, 19.79], [2.46, 5.6, 20.15], [0.82, 7.0, 21.01], [2.46, 8.49, 21.06], [0.82, 3.09, 21.32], [2.46, 1.6, 21.37], [0.82, 0.2, 22.23], [2.46, 4.4, 22.58], [0.82, 5.71, 22.62], [2.46, 9.47, 22.95], [2.46, 2.44, 23.58], [0.82, 8.37, 23.68], [0.82, 1.35, 24.3], [2.46, 5.1, 24.63], [0.82, 6.42, 24.68], [2.46, 10.62, 25.03], [0.81, 9.26, 25.86], [2.45, 7.74, 25.93], [0.82, 2.33, 26.19], [2.46, 3.74, 26.25], [0.81, 5.19, 27.17], [2.48, 1.0, 27.66], [0.84, 10.5, 27.53], [2.42, 6.81, 27.83], [2.46, 3.04, 28.43], [0.79, 7.86, 28.58], [0.81, 4.21, 29.02], [2.49, 0.3, 29.59], [0.85, 9.89, 29.61], [2.46, 5.6, 29.81], [0.73, 7.1, 30.64], [2.41, 8.39, 30.78], [0.76, 4.33, 54.8], [2.4, 5.22, 53.25], [0.76, 4.33, 51.7], [2.39, 5.23, 48.65], [0.75, 4.34, 47.11], [2.39, 5.23, 45.56], [0.76, 4.33, 42.44], [2.4, 5.22, 40.89], [0.76, 4.33, 39.34], [2.41, 5.16, 36.35], [0.77, 4.32, 34.76], [2.41, 5.25, 33.24], [2.4, 7.03, 54.8], [0.76, 7.92, 53.25], [2.4, 7.03, 51.7], [0.75, 7.93, 48.65], [2.39, 7.04, 47.11], [0.75, 7.93, 45.56], [2.4, 7.04, 42.44], [0.76, 7.92, 40.89], [2.4, 7.04, 39.34], [0.77, 7.95, 36.38], [2.41, 7.01, 34.86], [0.77, 7.86, 33.34], [0.76, 9.74, 54.8], [2.4, 10.62, 53.25], [0.76, 9.74, 51.7], [2.39, 10.63, 48.65], [0.75, 9.75, 47.11], [2.39, 10.63, 45.56], [0.76, 9.74, 42.44], [2.4, 10.63, 40.89], [0.76, 9.74, 39.34], [2.4, 10.65, 36.3], [0.76, 9.74, 34.77], [2.4, 10.6, 33.19], [2.4, 1.63, 54.8], [0.76, 2.51, 53.25], [2.4, 1.63, 51.7], [0.75, 2.52, 48.65], [2.39, 1.64, 47.11], [0.75, 2.52, 45.56], [2.4, 1.63, 42.44], [0.76, 2.52, 40.89], [2.4, 1.63, 39.34], [0.77, 2.49, 36.27], [2.4, 1.63, 34.71], [0.77, 2.53, 33.15]], "relaxed_positions_A": [[0.82, 2.45, 6.64], [2.46, 3.73, 6.9], [0.82, 5.27, 7.61], [2.45, 0.95, 7.84], [0.81, 10.53, 7.86], [2.46, 6.61, 8.49], [2.46, 3.0, 8.88], [0.82, 7.79, 9.06], [0.82, 4.03, 9.7], [2.45, 0.34, 9.93], [0.81, 9.83, 9.81], [2.46, 5.62, 10.32], [0.82, 7.1, 11.26], [2.46, 8.49, 11.3], [0.82, 3.07, 11.54], [2.46, 1.53, 11.64], [0.82, 0.2, 12.46], [2.46, 4.4, 12.82], [0.82, 5.71, 12.86], [2.46, 9.47, 13.19], [2.46, 2.44, 13.81], [0.82, 8.37, 13.91], [0.82, 1.35, 14.54], [2.46, 5.1, 14.87], [0.82, 6.42, 14.91], [2.46, 10.62, 15.26], [0.82, 9.22, 16.12], [2.46, 7.73, 16.18], [0.82, 2.32, 16.43], [2.46, 3.81, 16.49], [0.82, 5.21, 17.35], [2.46, 1.01, 17.7], [0.82, 10.51, 17.74], [2.46, 6.75, 18.07], [2.46, 2.96, 18.7], [0.82, 7.85, 18.8], [0.82, 4.06, 19.42], [2.46, 0.3, 19.75], [0.82, 9.8, 19.79], [2.46, 5.6, 20.15], [0.82, 7.0, 21.01], [2.46, 8.49, 21.06], [0.82, 3.09, 21.32], [2.46, 1.6, 21.37], [0.82, 0.2, 22.23], [2.46, 4.4, 22.58], [0.82, 5.71, 22.62], [2.46, 9.47, 22.95], [2.46, 2.44, 23.58], [0.82, 8.37, 23.68], [0.82, 1.35, 24.3], [2.46, 5.1, 24.63], [0.82, 6.42, 24.68], [2.46, 10.62, 25.03], [0.82, 9.27, 25.89], [2.46, 7.75, 25.93], [0.82, 2.33, 26.18], [2.46, 3.73, 26.21], [0.82, 5.22, 27.13], [2.47, 1.02, 27.65], [0.83, 10.52, 27.54], [2.45, 6.8, 27.8], [2.46, 3.04, 28.42], [0.81, 7.86, 28.56], [0.82, 4.21, 29.0], [2.47, 0.31, 29.62], [0.84, 9.9, 29.6], [2.46, 5.6, 29.81], [0.78, 7.09, 30.61], [2.43, 8.4, 30.79], [0.76, 4.32, 54.92], [2.4, 5.21, 53.37], [0.76, 4.32, 51.82], [2.4, 5.22, 48.77], [0.76, 4.33, 47.23], [2.4, 5.22, 45.68], [0.76, 4.33, 42.56], [2.4, 5.21, 41.01], [0.76, 4.33, 39.46], [2.4, 5.12, 36.39], [0.76, 4.26, 34.81], [2.4, 5.18, 33.29], [2.4, 7.03, 54.92], [0.76, 7.91, 53.37], [2.4, 7.03, 51.82], [0.76, 7.92, 48.77], [2.4, 7.04, 47.23], [0.76, 7.92, 45.68], [2.4, 7.03, 42.56], [0.76, 7.92, 41.01], [2.4, 7.03, 39.46], [0.76, 7.89, 36.4], [2.4, 6.96, 34.89], [0.76, 7.81, 33.33], [0.76, 9.73, 54.92], [2.4, 10.62, 53.37], [0.76, 9.73, 51.82], [2.4, 10.63, 48.77], [0.76, 9.74, 47.23], [2.4, 10.63, 45.68], [0.76, 9.73, 42.56], [2.4, 10.62, 41.01], [0.76, 9.73, 39.46], [2.4, 10.58, 36.33], [0.76, 9.68, 34.79], [2.4, 10.55, 33.23], [2.4, 1.62, 54.92], [0.76, 2.51, 53.37], [2.4, 1.62, 51.82], [0.76, 2.52, 48.77], [2.4, 1.63, 47.23], [0.76, 2.52, 45.68], [2.4, 1.62, 42.56], [0.76, 2.51, 41.01], [2.4, 1.62, 39.46], [0.76, 2.43, 36.32], [2.4, 1.57, 34.77], [0.76, 2.47, 33.22]], "largest_force_eV_per_A": 0.071}, "notes_on_the_results": {"warnings": ["Zr₃N₄'s bare levels, and so the dipole, are those of its partly filled plane, and may be far from a real surface's. So may the line-up, where the crystals hardly bond."]}, "run_times": ["structure search with the learned potential PET-MAD and D3 (118 atoms): 303 s on 16 vCPUs (AMD EPYC).", "r²SCAN+rVV10 potentials and edges of a bulk crystal in our DFT code, 2 runs (6 to 28 atoms): 5 to 6 s each on 16 vCPUs (AMD EPYC, Intel Xeon).", "HSE06 band edges of a bulk crystal in our DFT code (28 atoms): 8 s on 60 vCPUs (Intel Xeon).", "HSE06 band edges of a bulk crystal in our DFT code (6 atoms): 6 s on 16 vCPUs (AMD EPYC).", "r²SCAN+rVV10 relaxation of a slab in our DFT code, 7 runs (48 to 118 atoms): 71 to 961 s each on 16 vCPUs (AMD EPYC, Intel Xeon).", "r²SCAN+rVV10 single point of a slab in our DFT code, 7 runs (48 to 118 atoms): 25 to 362 s each on 16 vCPUs (Intel Xeon)."]}